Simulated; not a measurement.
{"property": "local vibrational modes of a defect", "host": "wurtzite GaN", "formula": "GaN", "defect": "an interstitial Be", "symbol": "Be_i", "charge": "+2", "space_group_of_the_host": "P6_3mc", "series": ["Local modes of an interstitial atom in wurtzite GaN", "Local modes of Be_i in wurtzite GaN, by charge", "Local modes of Be_i(+2) across hosts"], "method": "Every value is calculated by DFT, and not measured, in the plane-wave PAW program VASP 6.6.1, and is in the meta-GGA r²SCAN unless it's under another method's name. The cell has 72 sites, on the lattice of r²SCAN in our DFT code, with one mean-value k-point, a cutoff of 500 eV and the PAW files Be, Ga_d_GW and N_GW_new. Its charge has a uniform background, and its forces no correction for that. Each run began with a rough one in PBEsol, from neutral atoms, whose mismatch in charge can set off a BRMIX warning there. The form and spin that it starts from were the lowest at this charge in HSE06, in a search of many sites, shapes and spins in our DFT code, on an earlier build, in which this charge is stable for some Fermi levels. That leaves out states whose carrier spreads into the host's bands. Such a search misses a lower form in about 4% of cases. r²SCAN relaxed that start, and moved the light atom (Be#1) by ±0.02 Å along three axes. The other force constants began as the perfect supercell's in r²SCAN, with guessed springs for new bonds. Those that a local mode needs were then calculated, by further moves along it, until at least 95% of it lay along calculated moves. That analysis is by our own code. To compare methods, the screened hybrid HSE06 and the GGAs PBEsol and RPBE were each set to relax the defect in that cell, and to move it there along the highest of those modes, up to three (only the highest of a degenerate set), allowing for a small change in their shape. All keep that one lattice. Each method's own would change its values. There is no dispersion term, spin–orbit coupling, temperature or zero-point expansion of the lattice.", "lab_check": "For modes of heavier atoms, r²SCAN passed a check against 45 measured lines in semiconductors, with none in an oxide. It found no mode for one. Its harmonic values of the rest were 2.0% off on average and 9% at worst, and its changes between defects in one host were 8% off, with the right sign in 269 of the 270 that were over 3%. HSE06 was about 2% off, and PBEsol and RPBE 3 to 4% too low. Over both H and heavier atoms, 45 isotope shifts were 4.6% off. Most of the measured lines were read in abstracts, reviews and tables, and no mode in a gap of the host's bands was among them.", "known_error": "In 95 defects in oxides, nitrides and other crystals with wide gaps, a cell of about twice this size changed local modes by 0.5% on average and 2.6% at most, but for one that relaxed otherwise. A 2×2×2 k-mesh changed those of about 120 defects by 0.2% on average and 3% at most. Harder PAW files at 950 eV changed 115 defects' modes by 0.5% on average and 7% at most. Moving every atom changed three defects' by at most 0.2%. A mode near a band's edge can count as local in one cell and not in another, and one can be missed if it's weakly localised, above all in a gap, or if it lies mostly on a displaced neighbour. Under 1,000 cm⁻¹ HSE06's values, which come from its forces, are now and then rough. ", "definitions": "A local mode here lies outside the perfect crystal's phonon bands (over 1% above their top, or in a gap and 2.5% clear of them), and has at least 30% of its kinetic energy on the light atoms and their neighbours. The defect's other atoms may have modes of their own, which are given apart, and only where they were calculated and lie over 2% above the bands. The point group is that of the atoms within about 3 Å of the defect, to 0.05 Å. Modes that it makes degenerate are given as one, at their mean, since the cell's shape and its k-points can split them, and can lower the point group too. Wavenumbers are harmonic unless they're called anharmonic, and are for each element's commonest isotope. Whether a mode shows in infrared absorption or Raman scattering isn't calculated. A light atom's force constants and own wavenumbers are with every other atom held, along its three principal axes, and aren't lines of a spectrum. Its quartiles are those of the wavenumbers among which its kinetic energy along that axis is shared once all atoms move. Inside the host's bands these are rough, since they rest mostly on the perfect crystal's force constants, and are no sharp lines. A small v is a vacancy.", "structure_in_r²SCAN": {"shape": "One Be lies between the sites, with 3 N at 1.68 Å and 6 Ga at 2.26 to 2.61 Å.", "point_group": "C3v", "atoms_Å": {"Be#1": "0.000 0.000 0.000", "N#2": "-1.440 -0.830 0.216", "N#3": "1.443 -0.830 0.218", "N#4": "0.000 1.668 0.216", "Ga#5": "-1.757 1.020 0.995", "Ga#6": "0.005 -2.032 0.995", "Ga#7": "1.760 1.019 0.996", "Ga#8": "1.608 -0.925 -1.808", "Ga#9": "-1.621 -0.927 -1.813", "Ga#10": "-0.004 1.873 -1.813"}, "largest_force_left_eV/Å": 0.004}, "electrons_in_r²SCAN": {"net_spin_μB": 0, "least_gap_within_one_spin_at_the_k_point_eV": 3.52, "energies_of_other_net_spins_above_it_unrelaxed_eV": {"2 μB": 3.48}}, "top_of_the_host's_phonon_bands_in_r²SCAN": "742 cm⁻¹, from the force constants of a perfect cell of 156 sites. Those lack the long-range field of the longest longitudinal optical waves, which may lie higher, or in a gap. Without that field a gap among the optical bands can also close, and a mode in it then isn't listed.", "local_modes": [{"r²SCAN_wavenumber_cm⁻¹": 821, "degeneracy": 2, "split_in_this_cell_into_cm⁻¹": [824, 819], "lies": "11% above the host's phonon bands", "shares_of_its_kinetic_energy": {"Be#1": 0.63, "N#2": 0.08, "N#3": 0.07, "N#4": 0.07}, "by_method_cm⁻¹": {"r²SCAN": 824, "HSE06": 839, "PBEsol": 812, "RPBE": 822}, "methods'_range_as_%_of_their_mean": 3.3}, {"r²SCAN_wavenumber_cm⁻¹": 483, "degeneracy": 1, "lies": "in the gap between the host's phonon bands, from 342 to 538 cm⁻¹", "shares_of_its_kinetic_energy": {"Be#1": 0.46, "N#2": 0.1, "N#4": 0.1, "N#3": 0.09, "Ga#5": 0.04, "Ga#6": 0.04, "Ga#7": 0.03}, "moves_for_a_longest_of_1": {"Be#1": "-0.01 0.00 1.00", "N#2": "-0.04 -0.02 0.38", "N#3": "0.02 -0.01 0.36", "N#4": "0.00 0.04 0.38", "Ga#5": "0.07 -0.04 -0.06", "Ga#6": "0.00 0.08 -0.06", "Ga#7": "-0.07 -0.04 -0.06", "Ga#8": "0.04 -0.02 -0.05", "Ga#9": "-0.04 -0.02 -0.05", "Ga#10": "0.00 0.05 -0.05"}, "changes_of_bonds_with_those_moves": {"Be#1–Ga#5": -0.55, "Be#1–Ga#6": -0.54, "Be#1–Ga#7": -0.53, "Be#1–Ga#8": 0.77, "Be#1–Ga#9": 0.76, "Be#1–Ga#10": 0.76}, "direction_of_Be#1's_move": "1° from the c axis", "by_method_cm⁻¹": {"r²SCAN": 483, "HSE06": 483, "PBEsol": 467, "RPBE": 475}, "methods'_range_as_%_of_their_mean": 3.2}, {"r²SCAN_wavenumber_cm⁻¹": 450, "degeneracy": 2, "split_in_this_cell_into_cm⁻¹": [451, 450], "lies": "in the gap between the host's phonon bands, from 342 to 538 cm⁻¹", "shares_of_its_kinetic_energy": {"N#2": 0.22, "N#3": 0.22, "N#4": 0.22, "Be#1": 0.15, "Ga#6": 0.03, "Ga#5": 0.03, "Ga#7": 0.03}, "by_method_cm⁻¹": {"r²SCAN": 451, "HSE06": 448, "PBEsol": 434, "RPBE": 444}, "methods'_range_as_%_of_their_mean": 3.8}], "light_atoms_in_r²SCAN": [{"atom": "Be#1", "neighbours_Å": {"N#2": 1.676, "N#3": 1.679, "N#4": 1.681, "Ga#5": 2.262, "Ga#6": 2.262, "Ga#7": 2.265, "Ga#8": 2.59, "Ga#9": 2.603, "Ga#10": 2.607}, "principal_axes": [{"axis": "-1.00 0.08 0.00", "force_constant_eV/Å²": 17.5, "own_wavenumber_cm⁻¹": 726, "quartiles_cm⁻¹": [620, 820, 820]}, {"axis": "-0.08 -1.00 0.00", "force_constant_eV/Å²": 17.2, "own_wavenumber_cm⁻¹": 721, "quartiles_cm⁻¹": [610, 820, 820]}, {"axis": "0.00 0.00 1.00", "force_constant_eV/Å²": 8.12, "own_wavenumber_cm⁻¹": 495, "quartiles_cm⁻¹": [480, 480, 540]}]}], "bonds_by_method_Å": {"mean from Be#1 to N#2, N#3 and N#4": {"r²SCAN": 1.679, "HSE06": 1.678, "PBEsol": 1.688, "RPBE": 1.686}}, "host_crystal": {"primitive_cell_Å": ["3.1839 0.0000 0.0000", "-1.5920 2.7574 0.0000", "0.0000 0.0000 5.1846"], "supercell_matrices": {"72 sites": [[-2, 1, 1], [2, -1, 1], [3, 3, 1]]}}, "run_times": ["r²SCAN relaxation, force constants and local modes, in VASP, in the small cell (73 atoms): 2,611 s on 16 vCPUs (AMD EPYC).", "HSE06 relaxation and displacements, in VASP, in the small cell (73 atoms): 4,091 s on 32 vCPUs (AMD EPYC).", "PBEsol relaxation and displacements, in VASP, in the small cell (73 atoms): 641 s on 16 vCPUs (AMD EPYC).", "RPBE relaxation and displacements, in VASP, in the small cell (73 atoms): 378 s on 16 vCPUs (Intel Xeon).", "r²SCAN single point at another spin, in VASP, in the small cell (73 atoms): 246 s on 16 vCPUs (Intel Xeon)."]}